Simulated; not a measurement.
{"formula": "Rb6OsP4", "space_group": "P6_3mc", "property": "magnetic ground state among collinear orders", "method": {"name": "r²SCAN+rVV10", "program": "dft", "known_error": "On insulators without a U in our tests, it told rightly whether a magnet has a net moment or is an antiferromagnet in 124 of 135, missed measured ordered moments by 0.4 μB on average, and gave an order to 9 of 22 that really have none. Its competing phases and elements may have used any of our builds. Put on one zero, their energies agreed within 0.13 meV per atom in nine of ten, but about one magnetic run in fifty ended in another state."}, "notes": ["The moments are spins alone, and a site's is that within a sphere whose radius is about 0.4 of its atom's shortest bond.", "A label such as P1 counts that element's sites, in the structure's order.", "The values with spin–orbit coupling rest on a further run, with no atom moved and the spins started along c. All the others leave it out.", "The magnetic orders were compared without spin–orbit coupling, which is strong on Os, and can change which is lowest."], "caution": "Some of these results are doubtful; see the notes after them.", "values": {"magnetic_order": "antiferromagnetic", "kind_of_order_is_decided_in_this_method": true, "net_moment_μB_per_formula_unit": 0.0, "site_moments_μB": {"Os": [0.55, -0.55], "P1": [0.05, -0.05], "P2": [0.04, -0.04]}, "with_spin_orbit": {"sizes_of_spin_moments_μB": {"Os": 0.52}}, "without_it_on_the_same_k_points": {"sizes_of_spin_moments_μB": {"Os": 0.55}}, "list_of_orders": [{"order": "the ground state's order (spins opposed in half of the Os–Os pairs at 7.23 Å)", "energy_meV_per_magnetic_atom": -27}, {"order": "spins opposed in 2/3 of the Os–Os pairs at 7.23 Å", "energy_meV_per_magnetic_atom": -11.8}, {"order": "spins opposed in 1/3 of the Os–Os pairs at 7.23 Å", "energy_meV_per_magnetic_atom": -10.4}, {"order": "spins opposed in all of the Os–Os pairs at 7.23 Å", "energy_meV_per_magnetic_atom": -3.7}, {"order": "parallel spins", "energy_meV_per_magnetic_atom": 0}]}, "structure": {"cell": {"a": 10.311, "c": 8.196}, "sites": [["Rb", "6c", 0.1435, 0.8565, 0], ["Rb", "6c", 0.4664, 0.5336, 0.3132], ["Os", "2b", "1/3", "2/3", 0.7065], ["P", "2b", "1/3", "2/3", 0.9824], ["P", "6c", 0.2132, 0.7868, 0.6194]], "relaxed_in": "r²SCAN+rVV10", "starting_structure": "a guess, made by putting other elements into another crystal's structure, and relaxing or resizing it with learned potentials"}, "ground_state": {"method": "r²SCAN+rVV10", "program": "dft", "energy_above_hull_meV_per_atom": 32}, "notes_on_the_results": {"notes": ["By their coarse meshes of k-points, the list's energies can be several meV off.", "Spins are opposed in half of the Os–Os pairs at 7.23 Å and in all at 8.20 Å. The spins form (111) layers 2.2 Å apart, two up and two down. With its spins parallel, the net moment is 1.65 μB per formula unit, which counts the spin outside the spheres too.", "This is the lowest state found from six collinear starts. The list's distances and energies, per Os, are from rougher runs with fewer k-points, on the structure relaxed from parallel spins. With the full k-points, and relaxed only where that promised a gain, this state lies 27 meV per Os below parallel spins. Relaxing this order promised next to no gain, so its structure is the one to which the parallel start relaxed. The list leaves out the state without moments, which lies at +68.", "Calculated moments can open a gap as narrow as this crystal's in one that is really a metal, as r²SCAN's do in TaSe₂, though a real gap may also be wider."]}}